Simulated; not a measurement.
{"series": "Adsorption of compounds of W on hydroxylated monoclinic HfO₂(001), with 7.6 bridging OH per nm²", "what_changes": "the ligands", "about": "These values are gathered from the members' own records, and the series may have further members that aren't given here. A pair of members is compared in the methods that have both. The methods disagree on it if two put it in opposite orders, each by more than any stated margin, and it's otherwise too close to tell if one is within that margin. Signs are counted likewise. A percentage is null where the mean size is within the margin. Agreement between methods doesn't show that they're right.", "quantities": [{"quantity": "adsorption energy, in eV", "methods_and_checks": ["Plane-wave PAW DFT, with one adsorbate in a periodic slab's cell. A learned potential proposed the poses, r²SCAN+rVV10 relaxed the best, and the other functionals took its lowest structure, which they relaxed again on metals and left as it was elsewhere, so another form may be lower in them. Each value is for the lowest structure found in which the adsorbate stays whole, counted from the clean slab and the free adsorbate, and is negative for binding. A member that reacted in every start, or in effect in its lowest structure, is missing. Reactions weren't searched for and no barrier was calculated, so a member with no remark on a lower product may be only metastable too. Members can also differ in their cell, as each one's coverage shows, and unlike surfaces in their slab's thickness and in how fully they're ended."], "members": [{"member": "WCl5", "note": "0.9 per nm²; W bonded to the surface's O at 1.82 Å, hydrogen-bonded, with 1 O–H bond of the slab opened; its class is unchecked against measurements", "r²SCAN+rVV10": -2.76, "rev-vdW-DF2": -2.3, "RPBE-D3": -2.18, "HSE06-D3": -3.04, "ωB97M-V": -2.98}, {"member": "WF6", "note": "0.9 per nm²; W bonded to the surface's O at 1.92 Å, hydrogen-bonded; its class is unchecked against measurements", "r²SCAN+rVV10": -1.63, "rev-vdW-DF2": -1.1, "RPBE-D3": -0.71, "HSE06-D3": -1.57, "ωB97M-V": -1.65}, {"member": "W(CO)6", "note": "0.9 per nm²; O partly bonded to the surface's Hf at 3.03 Å, hydrogen-bonded; its class is unchecked against measurements", "r²SCAN+rVV10": -0.76, "rev-vdW-DF2": -0.54, "RPBE-D3": -0.65, "HSE06-D3": -0.87, "ωB97M-V": -0.81}], "agreement": {"margin": 0.05, "all methods": {"on_each_member's_sign": {"agree": 3, "disagree": 0}, "on_each_pair's_order": {"agree": 3, "disagree": 0}}, "rev-vdW-DF2 against r²SCAN+rVV10": {"on_each_member's_sign": {"agree": 3, "disagree": 0}, "on_each_pair's_order": {"agree": 3, "disagree": 0}, "mean_difference": 0.403, "mean_absolute_difference_as_percent_of_the_mean_size": 23.5, "mean_absolute_difference_in_changes_between_members_as_percent_of_their_mean_size": 15.5}, "RPBE-D3 against r²SCAN+rVV10": {"on_each_member's_sign": {"agree": 3, "disagree": 0}, "on_each_pair's_order": {"agree": 3, "disagree": 0}, "mean_difference": 0.537, "mean_absolute_difference_as_percent_of_the_mean_size": 31.3, "mean_absolute_difference_in_changes_between_members_as_percent_of_their_mean_size": 40.5}, "HSE06-D3 against r²SCAN+rVV10": {"on_each_member's_sign": {"agree": 3, "disagree": 0}, "on_each_pair's_order": {"agree": 3, "disagree": 0}, "mean_difference": -0.11, "mean_absolute_difference_as_percent_of_the_mean_size": 8.7, "mean_absolute_difference_in_changes_between_members_as_percent_of_their_mean_size": 17.0}, "ωB97M-V against r²SCAN+rVV10": {"on_each_member's_sign": {"agree": 3, "disagree": 0}, "on_each_pair's_order": {"agree": 3, "disagree": 0}, "mean_difference": -0.0967, "mean_absolute_difference_as_percent_of_the_mean_size": 5.6, "mean_absolute_difference_in_changes_between_members_as_percent_of_their_mean_size": 10.0}}}]}